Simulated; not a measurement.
{"formula": "FrAuSn2", "space_group": "Cmcm", "property": "orbital make-up of the electronic states", "method": {"name": "r²SCAN, with Löwdin's projections of the states", "program": "our DFT code", "known_error": "In our tests on 61 crystals, our DFT code and VASP agreed within 0.05 eV on a centre and 1 point on a share nine times in ten, but another choice of orbitals often changes a share by 10 to 60% of itself, and typically moves a centre by 0.1 eV, or by 0.3 for an early metal's d and 0.7 for a metal's p."}, "notes": ["Our DFT code projects the states on free atoms' orbitals, made orthogonal by Löwdin's method, and our own script averages over energy, so counts and shares are approximate.", "A shell's centre is the mean energy of the middle 80% of its filled states, over all its element's atoms, and its marks are the means around their 10% and 90% points. Its count includes its share of the bonds, so a formally empty shell has one too.", "Energies are from the Fermi level, and states are counted down to −12 eV, or −17 for Sn 5s and Sn 5p. A shell may have gaps between its marks, so its centre is a mean and needn't be a level. Weight in a distant band can pull a mark far out, and the centre too.", "Densities of states are of both spins, and are converged to about 5%, except beside narrow peaks and in dips. Those at the Fermi level are averaged over about 0.1 eV, so beside a steep edge they take in its tail.", "The empty d shell of Fr isn't projected on, though those of Ca, Sr and Ba are. So the other atoms' figures take in part of that weight, and can read up to about a fifth higher than they would beside one of those three.", "The rest of the states lies in shells that aren't named, such as most elements' outer s, or in no orbital, as between the atoms. Most metals' empty p shells aren't projected on, so their neighbours' counts and shares take in part of that weight.", "These states are calculated without spin–orbit coupling, which would split Au 5d and Sn 5p.", "The remaining notes are on the crystal's structure and ground state.", "Nearly all the compounds of Fr from which the hull is built are copies of like elements' compounds, so a missing competing phase is likelier than usual."], "values": {"filled_shells": {"Au 5d": {"electrons_per_atom": 9.6, "centre_eV": -5.02, "lower_mark_eV": -6.2, "upper_mark_eV": -3.8}, "Sn 5s": {"electrons_per_atom": 1.7, "centre_eV": -6.91, "lower_mark_eV": -9.8, "upper_mark_eV": -2.5}, "Sn 5p": {"electrons_per_atom": 2.8, "centre_eV": -2.67, "lower_mark_eV": -7.3, "upper_mark_eV": -0.6}}, "states_at_the_fermi_level_per_eV_per_atom": 0.19, "mean_states_per_eV_per_atom_in_ranges_from_the_fermi_level": {"−1.5 to 0 eV": 0.46, "−0.3 to 0 eV": 0.24, "0 to 0.3 eV": 0.21, "0 to 1.5 eV": 0.33}, "shares_at_the_fermi_level_percent": {"Sn 5p": 75, "Au 5d": 5, "Sn 5s": 3, "the rest": 17}, "states_at_the_fermi_level_per_eV_per_atom_of_its_element": {"Au 5d": 0.04, "Sn 5s": 0.011, "Sn 5p": 0.28}}, "structure": {"cell": {"a": 4.457, "b": 15.31, "c": 8.032}, "sites": [["Fr", "4c", 0, 0.0366, 0.25], ["Au", "4c", 0, 0.7705, 0.25], ["Sn", "8f", 0, 0.323, 0.0552]], "relaxed_in": "r²SCAN", "starting_structure": "a guess, made by putting other elements into another crystal's structure, with its cell estimated from like compounds, by learned potentials and a fit to DFT's volumes"}, "ground_state": {"method": "r²SCAN", "program": "our DFT code", "energy_above_hull_meV_per_atom": 0, "magnetic_order": "none"}, "notes_on_the_results": {"notes": ["Within 1.5 eV of the Fermi level the density of states, per eV and atom and averaged over about 0.1 eV, is highest (0.71) at −1.25 eV. It stays above half of that from −2.18 to −0.38 eV, which reaches beyond those 1.5 eV. Within 1.5 eV of the Fermi level it is lowest (0.19) at the Fermi level."]}, "run_times": {"this_property": ["Our DFT code, r²SCAN single point with density of states (8 atoms, 320 k-points, 1,800-point k-mesh for the density of states): 46 s on 16 vCPUs (Intel Xeon)."]}}